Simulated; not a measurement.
{"material": "I4/mcm TlSe(100) on Cmme Pb₂OClF(001)", "family": "junctions of semiconductors and insulators", "design": {"substrate": "Pb2OClF", "film": "TlSe", "fit": 1}, "method": "One abrupt interface between two stoichiometric slabs in vacuum, at 0 K, with the film strained to the substrate. Indices are on the axes of each space group's standard setting. Each crystal was relaxed beforehand in r²SCAN+rVV10 in VASP. The learned potential PET-MAD ranked its faces and endings, and with D3 chose the arrangement, and but for magnetic metals and some other magnets set the film's thinning and inner displacements and each slab's far face, which DFT holds as they are. r²SCAN+rVV10 in our DFT code (PAW, 480 eV, dipole correction) relaxed up to 6 Å on each side of the interface, and the same atoms of each slab alone, for up to three pairs of endings. The values are those of the pair with the highest work of separation less the cost of its two cuts, which is the potential's less what the bare slabs gain in DFT. Band edges are those of the unstrained bulk crystals in HSE06, plus any spin–orbit shift from r²SCAN in VASP, lined up by the atoms' potentials in each slab's middle, and followed to the interface along any field there.", "check_against_measurements": {"summary": "The valence offsets were compared with published measurements on 103 pairs, whatever face was measured, and the conduction offsets on 40, many of them derived from measured gaps. They were 0.91 and 0.93 eV off (root mean square). Half of the valence offsets were within 0.38 eV, but 19 missed by over 1 eV, and the worst by 3.9 eV. Sorted afterwards, those with a face that is said to be made neutral by a partly filled plane, or with a warning of a field, did no better than predicting no change, and those with a gap of over 6 eV were about 1.2 eV off. The work and the dipole are unchecked. About a fifth of the library was added after this comparison: most of its magnets, ordered alloys and semimetals, every crystal of over 24 atoms, and those with Pr, Nd or a noble gas.", "properties": {"valence offset": {"bar": "missed, with a mean error in a change of 0.92 eV, against a bar of 0.35 and 1.76 for predicting no change", "least_change_taken_as_resolved": "0.95 eV"}, "conduction offset": {"bar": "missed, with a mean error in a change of 0.70 eV, against a bar of 0.35 and 1.42 for predicting no change", "least_change_taken_as_resolved": "0.95 eV"}}}, "known_limit": "Our DFT code often warns that a k-mesh, which is shifted off Γ, lacks the crystal's symmetry. For 107 bulk crystals with that warning, the HSE06 gaps were within 0.1 eV of VASP's. Its effect on the slabs is untested.", "warnings": ["Spin–orbit coupling may close or invert TlSe's gap, which these edges don't allow for, so they may be out by a few tenths of an eV.", "Nothing tests how far the two crystals would react in time, or whether this interface could be grown. Other faces, endings or oxygen contents can give very different values."], "caution": "Some of these results are doubtful; see the notes after them.", "substrate": {"formula": "Pb2OClF", "space_group": "Cmme", "lattice_lengths_A": [5.727, 12.467, 5.735], "face": "(001)", "cells_in_the_ending": 1, "outer_planes_before_relaxing": "F, Pb₂Cl at 1.6 Å, O₂ at 2.9 Å (the cut goes through a plane of F₂, and leaves it partly filled, with F)", "on_the_relaxed_bare_face": "each element's outermost atom lies at a depth of 0.0 Å for F, 1.4 Å for Pb, 1.5 Å for Cl and 2.6 Å for O", "hse06_gap_eV": 3.34, "r2scan_rvv10_gap_without_spin_orbit_coupling_eV": 2.87, "spin_orbit_coupling_included": true, "bare_ionisation_energy_eV": 7.15, "bare_electron_affinity_eV": 3.81}, "film": {"formula": "TlSe", "space_group": "I4/mcm", "lattice_lengths_A": [8.043, 8.043, 7.039], "face": "(100)", "cells_in_the_ending": 1, "outer_planes_before_relaxing": "Se₂, Tl₄ at 1.4 Å, Se₂ at 2.9 Å", "on_the_relaxed_bare_face": "each element's outermost atom lies at a depth of 0.0 Å for Se and 1.4 Å for Tl", "note": "The lattice lengths are the unstrained crystal's, and the bare levels the strained film's.", "hse06_gap_eV": 0.52, "r2scan_rvv10_gap_without_spin_orbit_coupling_eV": 0.17, "spin_orbit_coupling_included": true, "bare_ionisation_energy_eV": 5.54, "bare_electron_affinity_eV": 5.02}, "fit": "2 cells of TlSe(100) on 3 of Pb₂OClF(001), with [001] along [1-10], in 107.1 Å² and 216 atoms; the film is strained by −1.8% and −3.7% in the plane and +2.7% along its normal", "values": {"valence_offset_eV": 1.53, "conduction_offset_eV": -1.28, "work_of_separation_J_per_m2": 0.37, "shortest_distance_across_A": 2.65, "interface_dipole_eV": -0.08, "alignment": "straddling (type I), with the lower conduction edge in TlSe and the higher valence edge in TlSe"}, "standard_errors": {}, "definitions": {"valence_offset_eV": "The film's valence edge less the substrate's.", "conduction_offset_eV": "The film's conduction edge less the substrate's.", "work_of_separation_J_per_m2": "The energy to part the interface into two relaxed slabs, with the film still strained.", "shortest_distance_across_A": "The shortest distance between an atom of the substrate and one of the film.", "interface_dipole_eV": "How far joining raises the film's levels against the substrate's, from where a common vacuum level puts them."}, "search": ["the learned potential PET-MAD, with D3's dispersion, relaxed 32 placings, and has a work of separation of 0.35 J/m² for this one", "Pb₂OClF ends, before relaxing and in one cell of its face, in F, Pb₂Cl at 1.6 Å, O₂ at 2.9 Å (the cut goes through a plane of F₂, and leaves it partly filled, with F)", "TlSe ends, before relaxing and in one cell of its face, in Se₂, Tl₄ at 1.4 Å, Se₂ at 2.9 Å"], "other_endings": [], "bonding": "shortest distance across 2.65 Å (Tl–F, the film's atom first); contacts within 1.17 times their covalent radii and 0.7 Å of both atoms' shortest: none", "structure": {"cell_A": [[-2.863, 6.234, 0.0], [-14.316, -6.234, 0.0], [0.0, 0.0, 61.44]], "symbols": "F Cl Pb Pb O O Pb Pb Cl F F Cl Pb Pb O O Pb Pb Cl F F Cl Pb Pb O O Pb Pb Cl F F Cl Pb Pb O O Pb Pb Cl F F Cl Pb Pb O O Pb Pb Cl F F Cl Pb Pb O O Pb Pb Cl F F Cl Pb Pb O O Pb Pb Cl F F Cl Pb Pb O O Pb Pb Cl F F Cl Pb Pb O O Pb Pb Cl F F Cl Pb Pb O O Pb Pb Cl F F Cl Pb Pb O O Pb Pb Cl F F Cl Pb Pb O O Pb Pb Cl F Se Se Tl Tl Tl Tl Se Se Se Se Tl Tl Tl Tl Se Se Se Se Tl Tl Tl Tl Se Se Se Se Tl Tl Tl Tl Se Se Se Se Tl Tl Tl Tl Se Se Se Se Tl Tl Tl Tl Se Se Se Se Tl Tl Tl Tl Se Se Se Se Tl Tl Tl Tl Se Se Se Se Tl Tl Tl Tl Se Se Se Se Tl Tl Tl Tl Se Se Se Se Tl Tl Tl Tl Se Se Se Se Tl Tl Tl Tl Se Se", "substrate_atoms": 120, "positions_from_the_learned_potential_A": [[-9.99, -0.02, 6.94], [-5.73, 3.12, 8.46], [-8.71, 1.28, 8.33], [-5.6, -1.28, 8.33], [-10.02, 0.0, 9.69], [-7.16, 0.0, 9.53], [-5.68, 4.93, 10.9], [-5.78, 1.3, 10.9], [-8.58, 3.13, 10.88], [-10.02, 0.0, 12.52], [-7.16, 0.0, 12.52], [-5.73, 3.12, 14.11], [-8.59, 1.3, 14.12], [-5.73, -1.3, 14.12], [-10.02, 0.0, 15.39], [-7.16, 0.0, 15.39], [-5.73, 4.93, 16.66], [-5.73, 1.3, 16.66], [-8.59, 3.12, 16.67], [-10.02, 0.0, 18.26], [-7.16, 0.0, 18.26], [-5.73, 3.12, 19.84], [-8.59, 1.3, 19.85], [-5.73, -1.3, 19.85], [-10.02, 0.0, 21.12], [-7.16, 0.0, 21.12], [-5.73, 4.93, 22.4], [-5.73, 1.3, 22.4], [-8.59, 3.12, 22.4], [-10.02, 0.0, 23.99], [-7.16, 0.0, 23.99], [-5.75, 3.14, 25.62], [-8.62, 1.29, 25.69], [-5.69, -1.3, 25.66], [-10.02, -0.01, 27.03], [-7.15, 0.02, 26.93], [-5.53, 4.96, 28.19], [-5.73, 1.21, 28.25], [-8.56, 3.12, 28.08], [-6.62, -0.37, 29.66], [-4.26, -0.02, 6.94], [-14.32, -3.11, 8.46], [-2.98, 1.28, 8.33], [-2.74, 4.95, 8.33], [-4.29, 0.0, 9.69], [-1.43, 0.0, 9.53], [-14.27, -1.3, 10.9], [-14.37, -4.93, 10.9], [-2.86, 3.13, 10.88], [-4.29, 0.0, 12.52], [-1.43, -0.0, 12.52], [-14.32, -3.12, 14.11], [-2.86, 1.3, 14.12], [-2.86, 4.93, 14.12], [-4.29, 0.0, 15.39], [-1.43, -0.0, 15.39], [-14.32, -1.3, 16.66], [-14.32, -4.93, 16.66], [-2.86, 3.12, 16.67], [-4.29, 0.0, 18.26], [-1.43, -0.0, 18.26], [-14.32, -3.12, 19.84], [-2.86, 1.3, 19.85], [-2.86, 4.93, 19.85], [-4.29, 0.0, 21.12], [-1.43, -0.0, 21.12], [-14.32, -1.3, 22.4], [-14.32, -4.93, 22.4], [-2.86, 3.12, 22.4], [-4.29, 0.0, 23.99], [-1.43, -0.0, 23.99], [-14.34, -3.06, 25.51], [-2.93, 1.33, 25.59], [-2.85, 4.97, 25.59], [-4.28, -0.01, 27.0], [-1.43, 0.07, 26.82], [-14.28, -1.3, 28.16], [-14.37, -4.88, 28.11], [-2.91, 3.04, 27.92], [-3.54, 5.92, 29.46], [-15.72, -0.02, 6.94], [-8.59, -3.11, 8.46], [-11.57, -4.95, 8.33], [-11.33, -1.28, 8.33], [-15.75, 0.0, 9.69], [-12.88, 0.0, 9.53], [-8.54, -1.3, 10.9], [-11.5, 1.3, 10.9], [-11.45, -3.1, 10.88], [-15.75, -0.0, 12.52], [-12.88, -0.0, 12.52], [-8.59, -3.12, 14.11], [-11.45, -4.93, 14.12], [-11.45, -1.3, 14.12], [-15.75, -0.0, 15.39], [-12.88, -0.0, 15.39], [-8.59, -1.3, 16.66], [-11.45, 1.3, 16.66], [-11.45, -3.12, 16.67], [-15.75, -0.0, 18.26], [-12.88, -0.0, 18.26], [-8.59, -3.12, 19.84], [-11.45, -4.93, 19.85], [-11.45, -1.3, 19.85], [-15.75, -0.0, 21.12], [-12.88, -0.0, 21.12], [-8.59, -1.3, 22.4], [-11.45, 1.3, 22.4], [-11.45, -3.12, 22.4], [-15.75, -0.0, 23.99], [-12.88, -0.0, 23.99], [-8.58, -3.07, 25.76], [-11.45, -4.92, 25.6], [-11.41, -1.29, 25.64], [-15.75, 0.05, 26.94], [-12.9, -0.01, 26.87], [-8.48, -1.27, 28.29], [-11.57, 1.24, 28.29], [-11.55, -3.06, 27.96], [-13.11, -0.02, 29.71], [-6.79, -1.82, 54.5], [-12.7, -0.6, 54.5], [-11.18, 1.92, 52.86], [-9.76, -1.2, 52.91], [-14.75, 0.36, 53.13], [-13.34, -2.77, 53.12], [-11.34, -3.74, 51.56], [-8.16, 1.33, 51.56], [-11.75, -0.24, 50.38], [-7.74, -2.17, 50.39], [-13.33, -2.76, 48.88], [-14.76, 0.36, 48.91], [-9.74, -1.21, 48.88], [-11.17, 1.91, 48.9], [-9.18, 0.95, 47.39], [-10.31, -3.36, 47.39], [-6.73, -1.8, 46.26], [-12.76, -0.61, 46.27], [-11.18, 1.92, 44.75], [-9.75, -1.2, 44.78], [-14.75, 0.35, 44.75], [-13.32, -2.76, 44.77], [-11.32, -3.73, 43.26], [-8.16, 1.31, 43.26], [-11.74, -0.24, 42.13], [-7.75, -2.17, 42.13], [-13.33, -2.76, 40.62], [-14.76, 0.36, 40.65], [-9.74, -1.21, 40.62], [-11.17, 1.91, 40.64], [-9.18, 0.95, 39.13], [-10.31, -3.36, 39.13], [-6.73, -1.8, 38.0], [-12.76, -0.61, 38.0], [-11.18, 1.92, 36.49], [-9.75, -1.2, 36.52], [-14.75, 0.35, 36.49], [-13.32, -2.76, 36.51], [-11.32, -3.73, 35.0], [-8.19, 1.32, 35.01], [-11.78, -0.2, 33.9], [-7.72, -2.12, 33.84], [-13.28, -2.89, 32.56], [-14.57, 0.27, 32.28], [-9.8, -1.19, 32.4], [-11.2, 1.94, 32.39], [-9.32, 0.89, 30.78], [-10.33, -3.33, 30.96], [-13.95, -4.94, 54.5], [-5.55, 2.52, 54.5], [-4.02, 5.04, 52.86], [-2.6, 1.92, 52.91], [-7.6, 3.47, 53.13], [-6.18, 0.35, 53.12], [-4.18, -0.62, 51.56], [-15.32, -1.78, 51.56], [-4.59, 2.87, 50.38], [-0.58, 0.95, 50.39], [-6.17, 0.36, 48.88], [-7.6, 3.48, 48.91], [-2.59, 1.91, 48.88], [-4.02, 5.03, 48.9], [-2.02, 4.07, 47.39], [-3.15, -0.25, 47.39], [-13.89, -4.92, 46.26], [-5.6, 2.51, 46.27], [-4.02, 5.04, 44.75], [-2.59, 1.92, 44.78], [-7.6, 3.47, 44.75], [-6.16, 0.35, 44.77], [-4.17, -0.61, 43.26], [-15.32, -1.8, 43.26], [-4.58, 2.87, 42.13], [-0.59, 0.95, 42.13], [-6.17, 0.36, 40.62], [-7.6, 3.48, 40.65], [-2.59, 1.91, 40.62], [-4.02, 5.03, 40.64], [-2.02, 4.07, 39.13], [-3.15, -0.25, 39.13], [-13.89, -4.92, 38.0], [-5.6, 2.51, 38.0], [-4.02, 5.04, 36.49], [-2.59, 1.92, 36.52], [-7.6, 3.47, 36.49], [-6.16, 0.35, 36.51], [-4.19, -0.63, 34.97], [-15.31, -1.8, 34.99], [-4.68, 2.99, 33.76], [-0.53, 0.81, 33.79], [-6.33, 0.36, 32.26], [-7.64, 3.49, 32.48], [-2.61, 1.89, 32.55], [-3.97, 5.05, 32.05], [-16.11, -2.29, 31.07], [-3.42, -0.21, 31.02]], "relaxed_positions_A": [[-9.99, -0.02, 6.94], [-5.73, 3.12, 8.46], [-8.71, 1.28, 8.33], [-5.6, -1.28, 8.33], [-10.02, 0.0, 9.69], [-7.16, 0.0, 9.53], [-5.68, 4.93, 10.9], [-5.78, 1.3, 10.9], [-8.58, 3.13, 10.88], [-10.02, 0.0, 12.52], [-7.16, 0.0, 12.52], [-5.73, 3.12, 14.11], [-8.59, 1.3, 14.12], [-5.73, -1.3, 14.12], [-10.02, 0.0, 15.39], [-7.16, 0.0, 15.39], [-5.73, 4.93, 16.66], [-5.73, 1.3, 16.66], [-8.59, 3.12, 16.67], [-10.02, 0.0, 18.26], [-7.16, 0.0, 18.26], [-5.73, 3.12, 19.84], [-8.59, 1.3, 19.85], [-5.73, -1.3, 19.85], [-10.02, 0.0, 21.12], [-7.16, 0.0, 21.12], [-5.73, 4.93, 22.4], [-5.73, 1.3, 22.4], [-8.59, 3.12, 22.4], [-10.02, 0.0, 23.99], [-7.16, 0.0, 23.99], [-5.76, 3.14, 25.63], [-8.62, 1.3, 25.66], [-5.7, -1.3, 25.63], [-10.02, -0.01, 27.0], [-7.15, 0.02, 26.91], [-5.56, 4.95, 28.13], [-5.72, 1.21, 28.22], [-8.55, 3.12, 28.06], [-6.6, -0.38, 29.65], [-4.26, -0.02, 6.94], [-14.32, -3.11, 8.46], [-2.98, 1.28, 8.33], [-2.74, 4.95, 8.33], [-4.29, 0.0, 9.69], [-1.43, 0.0, 9.53], [-14.27, -1.3, 10.9], [-14.37, -4.93, 10.9], [-2.86, 3.13, 10.88], [-4.29, 0.0, 12.52], [-1.43, 0.0, 12.52], [-14.32, -3.12, 14.11], [-2.86, 1.3, 14.12], [-2.86, 4.93, 14.12], [-4.29, 0.0, 15.39], [-1.43, 0.0, 15.39], [-14.32, -1.3, 16.66], [-14.32, -4.93, 16.66], [-2.86, 3.12, 16.67], [-4.29, 0.0, 18.26], [-1.43, 0.0, 18.26], [-14.32, -3.12, 19.84], [-2.86, 1.3, 19.85], [-2.86, 4.93, 19.85], [-4.29, 0.0, 21.12], [-1.43, 0.0, 21.12], [-14.32, -1.3, 22.4], [-14.32, -4.93, 22.4], [-2.86, 3.12, 22.4], [-4.29, 0.0, 23.99], [-1.43, 0.0, 23.99], [-14.35, -3.06, 25.52], [-2.91, 1.33, 25.57], [-2.84, 4.97, 25.57], [-4.28, -0.02, 26.96], [-1.43, 0.07, 26.82], [-14.29, -1.31, 28.11], [-14.37, -4.89, 28.1], [-2.92, 3.03, 27.9], [-3.5, 5.93, 29.49], [-15.72, -0.02, 6.94], [-8.59, -3.11, 8.46], [-11.57, -4.95, 8.33], [-11.33, -1.28, 8.33], [-15.75, 0.0, 9.69], [-12.88, 0.0, 9.53], [-8.54, -1.3, 10.9], [-11.5, 1.3, 10.9], [-11.45, -3.1, 10.88], [-15.75, 0.0, 12.52], [-12.88, 0.0, 12.52], [-8.59, -3.12, 14.11], [-11.45, -4.93, 14.12], [-11.45, -1.3, 14.12], [-15.75, 0.0, 15.39], [-12.88, 0.0, 15.39], [-8.59, -1.3, 16.66], [-11.45, 1.3, 16.66], [-11.45, -3.12, 16.67], [-15.75, 0.0, 18.26], [-12.88, 0.0, 18.26], [-8.59, -3.12, 19.84], [-11.45, -4.93, 19.85], [-11.45, -1.3, 19.85], [-15.75, 0.0, 21.12], [-12.88, 0.0, 21.12], [-8.59, -1.3, 22.4], [-11.45, 1.3, 22.4], [-11.45, -3.12, 22.4], [-15.75, 0.0, 23.99], [-12.88, 0.0, 23.99], [-8.59, -3.08, 25.76], [-11.46, -4.93, 25.58], [-11.41, -1.29, 25.61], [-15.76, 0.05, 26.93], [-12.9, -0.01, 26.86], [-8.49, -1.25, 28.25], [-11.56, 1.23, 28.25], [-11.57, -3.07, 27.94], [-13.11, -0.04, 29.7], [-6.79, -1.83, 54.41], [-12.7, -0.6, 54.41], [-11.18, 1.92, 52.77], [-9.76, -1.21, 52.83], [-14.75, 0.35, 53.05], [-13.33, -2.77, 53.04], [-11.34, -3.75, 51.47], [-8.16, 1.33, 51.48], [-11.75, -0.25, 50.3], [-7.74, -2.17, 50.3], [-13.32, -2.76, 48.79], [-14.76, 0.35, 48.82], [-9.74, -1.21, 48.79], [-11.17, 1.91, 48.82], [-9.18, 0.94, 47.3], [-10.31, -3.37, 47.31], [-6.73, -1.81, 46.18], [-12.75, -0.61, 46.18], [-11.18, 1.91, 44.66], [-9.74, -1.2, 44.69], [-14.75, 0.35, 44.66], [-13.32, -2.77, 44.69], [-11.32, -3.73, 43.17], [-8.16, 1.31, 43.17], [-11.74, -0.25, 42.05], [-7.74, -2.17, 42.05], [-13.32, -2.76, 40.53], [-14.76, 0.35, 40.56], [-9.74, -1.21, 40.53], [-11.17, 1.91, 40.56], [-9.18, 0.94, 39.04], [-10.31, -3.37, 39.04], [-6.73, -1.81, 37.91], [-12.75, -0.61, 37.92], [-11.18, 1.91, 36.4], [-9.74, -1.2, 36.43], [-14.75, 0.35, 36.4], [-13.32, -2.77, 36.43], [-11.31, -3.74, 34.92], [-8.2, 1.31, 34.94], [-11.8, -0.21, 33.86], [-7.68, -2.13, 33.79], [-13.28, -2.93, 32.5], [-14.55, 0.25, 32.13], [-9.78, -1.18, 32.38], [-11.21, 1.94, 32.34], [-9.3, 0.89, 30.76], [-10.33, -3.3, 30.92], [-13.95, -4.94, 54.41], [-5.54, 2.51, 54.41], [-4.02, 5.04, 52.77], [-2.6, 1.91, 52.83], [-7.59, 3.47, 53.05], [-6.18, 0.34, 53.04], [-4.18, -0.63, 51.47], [-15.32, -1.79, 51.48], [-4.59, 2.87, 50.3], [-0.58, 0.94, 50.3], [-6.17, 0.35, 48.79], [-7.6, 3.47, 48.82], [-2.58, 1.9, 48.79], [-4.01, 5.02, 48.82], [-2.02, 4.06, 47.3], [-3.15, -0.25, 47.31], [-13.89, -4.92, 46.18], [-5.6, 2.5, 46.18], [-4.02, 5.03, 44.66], [-2.59, 1.91, 44.69], [-7.59, 3.46, 44.66], [-6.16, 0.35, 44.69], [-4.16, -0.61, 43.17], [-15.32, -1.81, 43.17], [-4.58, 2.87, 42.05], [-0.59, 0.94, 42.05], [-6.17, 0.35, 40.53], [-7.6, 3.47, 40.56], [-2.58, 1.9, 40.53], [-4.01, 5.02, 40.56], [-2.02, 4.06, 39.04], [-3.15, -0.25, 39.04], [-13.89, -4.92, 37.91], [-5.6, 2.5, 37.92], [-4.02, 5.03, 36.4], [-2.59, 1.91, 36.43], [-7.59, 3.46, 36.4], [-6.16, 0.35, 36.43], [-4.17, -0.63, 34.9], [-15.31, -1.81, 34.91], [-4.69, 3.01, 33.74], [-0.49, 0.8, 33.75], [-6.32, 0.38, 32.2], [-7.62, 3.48, 32.41], [-2.62, 1.87, 32.56], [-3.95, 5.05, 31.95], [-16.09, -2.35, 31.02], [-3.42, -0.21, 30.99]], "largest_force_eV_per_A": 0.047}, "notes_on_the_results": {"warnings": ["Pb₂OClF's bare levels, and so the dipole, are those of its partly filled plane, and may be far from a real surface's. So may the line-up, where the crystals hardly bond."]}, "run_times": ["structure search with the learned potential PET-MAD and D3 (216 atoms): 557 s on 16 vCPUs (AMD EPYC).", "r²SCAN+rVV10 potentials and edges of a bulk crystal in our DFT code, 2 runs (8 to 10 atoms): 8 to 18 s each on 16 vCPUs (AMD EPYC, Intel Xeon).", "HSE06 band edges of a bulk crystal in our DFT code, 2 runs (8 to 10 atoms): 8 to 10 s each on 16 vCPUs (AMD EPYC).", "r²SCAN+rVV10 relaxation of a slab in our DFT code, 3 runs (96 to 216 atoms): 128 to 1,079 s each on 16 vCPUs (AMD EPYC, Intel Xeon).", "r²SCAN+rVV10 single point of a slab in our DFT code (216 atoms): 317 s on 60 vCPUs (Intel Xeon).", "r²SCAN+rVV10 single point of a slab in our DFT code, 2 runs (96 to 120 atoms): 143 to 155 s each on 16 vCPUs (AMD EPYC, Intel Xeon)."]}